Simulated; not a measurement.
{"material": "P6₃/mmc CaIn₂P₂(10-10) on P-4m2 InGaAs₂(100) [zincblende (110)]", "family": "junctions of semiconductors and insulators", "design": {"substrate": "InGaAs2", "film": "CaIn2P2", "fit": 1}, "method": "One abrupt interface between two stoichiometric slabs in vacuum, at 0 K, with the film strained to the substrate. Indices are on the axes of each space group's standard setting. Each crystal was relaxed beforehand in r²SCAN+rVV10 in VASP. The learned potential PET-MAD ranked its faces and endings, and with D3 chose the arrangement, and but for magnetic metals and some other magnets set the film's thinning and inner displacements and each slab's far face, which DFT holds as they are. r²SCAN+rVV10 in our DFT code (PAW, 480 eV, dipole correction) relaxed up to 6 Å on each side of the interface, and the same atoms of each slab alone, for up to three pairs of endings. The values are those of the pair with the highest work of separation less the cost of its two cuts, which is the potential's less what the bare slabs gain in DFT. Band edges are those of the unstrained bulk crystals in HSE06, plus any spin–orbit shift from r²SCAN in VASP, lined up by the atoms' potentials in each slab's middle, and followed to the interface along any field there.", "check_against_measurements": {"summary": "The valence offsets were compared with published measurements on 103 pairs, whatever face was measured, and the conduction offsets on 40, many of them derived from measured gaps. They were 0.91 and 0.93 eV off (root mean square). Half of the valence offsets were within 0.38 eV, but 19 missed by over 1 eV, and the worst by 3.9 eV. Sorted afterwards, those with a face that is said to be made neutral by a partly filled plane, or with a warning of a field, did no better than predicting no change, and those with a gap of over 6 eV were about 1.2 eV off. The work and the dipole are unchecked. About a fifth of the library was added after this comparison: most of its magnets, ordered alloys and semimetals, every crystal of over 24 atoms, and those with Pr, Nd or a noble gas.", "properties": {"valence offset": {"bar": "missed, with a mean error in a change of 0.92 eV, against a bar of 0.35 and 1.76 for predicting no change", "least_change_taken_as_resolved": "0.95 eV"}, "conduction offset": {"bar": "missed, with a mean error in a change of 0.70 eV, against a bar of 0.35 and 1.42 for predicting no change", "least_change_taken_as_resolved": "0.95 eV"}}}, "warnings": ["Under this face, InGaAs₂'s ordered cell has planes with unlike shares of In and Ga, where a random alloy's are alike. So its bare levels and the values belong to this ordering and ending, and needn't be the alloy's.", "InGaAs₂ is a small ordered cell, which stands for a crystal whose mixed atoms are usually disordered. Its gap and band edges may differ from a random one's by a few tenths of an eV.", "Nothing tests how far the two crystals would react in time, or whether this interface could be grown. Other faces, endings or oxygen contents can give very different values."], "caution": "Some of these results are doubtful; see the notes after them.", "substrate": {"formula": "InGaAs2", "space_group": "P-4m2", "lattice_lengths_A": [4.129, 4.129, 5.929], "face": "(100)", "cells_in_the_ending": 1, "outer_planes_before_relaxing": "InAs, GaAs at 2.1 Å", "on_the_relaxed_bare_face": "each element's outermost atom lies at a depth of 0.0 Å for As, 0.6 Å for In and 2.2 Å for Ga", "hse06_gap_eV": 0.56, "r2scan_rvv10_gap_without_spin_orbit_coupling_eV": 0.33, "spin_orbit_coupling_included": true, "bare_ionisation_energy_eV": 4.94, "bare_electron_affinity_eV": 4.39}, "film": {"formula": "CaIn2P2", "space_group": "P6_3/mmc", "lattice_lengths_A": [4.036, 4.036, 17.422], "face": "(10-10)", "cells_in_the_ending": 1, "outer_planes_before_relaxing": "In₂, P₂ at 1.2 Å, Ca₂ at 2.3 Å", "on_the_relaxed_bare_face": "each element's outermost atom lies at a depth of 0.0 Å for In, 0.5 Å for P and 1.8 Å for Ca", "note": "The lattice lengths are the unstrained crystal's, and the bare levels the strained film's.", "hse06_gap_eV": 1.14, "r2scan_rvv10_gap_without_spin_orbit_coupling_eV": 0.86, "spin_orbit_coupling_included": true, "bare_ionisation_energy_eV": 3.32, "bare_electron_affinity_eV": 2.18}, "fit": "1 cell of CaIn₂P₂(10-10) on 3 of InGaAs₂(100), with [1-210] along [010], in 73.4 Å² and 142 atoms; the film is strained by +2.3% and +2.1% in the plane and −1.4% along its normal", "values": {"valence_offset_eV": 0.74, "conduction_offset_eV": 1.32, "work_of_separation_J_per_m2": 0.75, "shortest_distance_across_A": 2.54, "interface_dipole_eV": -0.88, "alignment": "a broken gap (type III), with the lower conduction edge in InGaAs₂ and the higher valence edge in CaIn₂P₂"}, "standard_errors": {"valence_offset_eV": 0.2, "conduction_offset_eV": 0.2, "interface_dipole_eV": 0.2}, "definitions": {"valence_offset_eV": "The film's valence edge less the substrate's.", "conduction_offset_eV": "The film's conduction edge less the substrate's.", "work_of_separation_J_per_m2": "The energy to part the interface into two relaxed slabs, with the film still strained.", "shortest_distance_across_A": "The shortest distance between an atom of the substrate and one of the film.", "interface_dipole_eV": "How far joining raises the film's levels against the substrate's, from where a common vacuum level puts them.", "standard_errors": "Rough allowances for tied endings, a field in a slab, charge in r²SCAN's bands or a semimetal's gap on the k-mesh. They aren't statistical, and leave out the method's own error."}, "search": ["the learned potential PET-MAD, with D3's dispersion, relaxed 32 placings of 2 pairs of endings, and has a work of separation of 0.73 J/m² for this one", "InGaAs₂ ends, before relaxing and in one cell of its face, in InAs, GaAs at 2.1 Å", "CaIn₂P₂ ends, before relaxing and in one cell of its face, in In₂, P₂ at 1.2 Å, Ca₂ at 2.3 Å", "InGaAs₂'s indices are on its ordered cell's axes, and its (100) is the (110) face of its parent zincblende"], "other_endings": ["in the same DFT with InGaAs₂ ending in GaAs, InAs at 2.1 Å, which ranks 0.41 J/m² behind: valence offset +1.37 eV, conduction offset +1.95 eV, dipole −0.49 eV and work of separation 0.34 J/m², with a bare ionisation energy of 5.18 eV for InGaAs₂ and In–As nearest across (its joined cell's furthest atom, of Ga, moved 0.67 Å; less sure, for charge in r²SCAN's own bands and states deep in a bare slab's gap)"], "bonding": "shortest distance across 2.54 Å (P–In, the film's atom first); contacts within 1.17 times their covalent radii and 0.7 Å of both atoms' shortest: P–In 2.7 per nm² at 2.54–2.72 Å, In–As 1.4 per nm² at 2.63 Å, Ca–As 2.7 per nm² at 3.07–3.12 Å", "structure": {"cell_A": [[4.129, 0.0, 0.0], [0.0, 17.787, 0.0], [0.0, 0.0, 64.0]], "symbols": "Ga As In As Ga As In As Ga As In As Ga As In As Ga As In As Ga As In As Ga As In As Ga As In As Ga As In As Ga As In As Ga As In As Ga As In As Ga As In As Ga As In As Ga As In As Ga As In As Ga As In As Ga As In As In In P P Ca Ca In In P P In In P P Ca Ca In In P P In In P P Ca Ca In In P P In In P P Ca Ca In In P P In In P P Ca Ca In In P P In In P P Ca Ca In In P P In In P P Ca Ca P P In In", "substrate_atoms": 72, "positions_from_the_learned_potential_A": [[2.06, 2.57, 8.3], [4.12, 1.47, 7.53], [0.0, 0.03, 9.76], [2.06, 4.35, 9.96], [2.07, 2.94, 12.0], [0.0, 1.56, 11.93], [0.0, 0.0, 14.03], [2.06, 4.33, 14.03], [2.06, 2.96, 16.1], [0.0, 1.6, 16.1], [0.0, 0.0, 18.16], [2.06, 4.33, 18.16], [2.06, 2.96, 20.23], [0.0, 1.6, 20.23], [0.0, 0.0, 22.29], [2.06, 4.33, 22.29], [2.06, 2.96, 24.36], [0.0, 1.6, 24.36], [4.13, 0.04, 26.43], [2.06, 4.29, 26.45], [2.06, 3.05, 28.62], [4.13, 1.66, 28.56], [4.12, 17.47, 30.2], [2.06, 4.23, 30.78], [2.06, 8.5, 8.3], [4.12, 7.4, 7.53], [0.0, 5.96, 9.76], [2.06, 10.27, 9.96], [2.07, 8.87, 12.0], [0.0, 7.49, 11.93], [0.0, 5.93, 14.03], [2.06, 10.26, 14.03], [2.06, 8.89, 16.1], [0.0, 7.53, 16.1], [0.0, 5.93, 18.16], [2.06, 10.26, 18.16], [2.06, 8.89, 20.23], [0.0, 7.53, 20.23], [0.0, 5.93, 22.29], [2.06, 10.26, 22.29], [2.06, 8.89, 24.36], [0.0, 7.53, 24.36], [4.13, 5.89, 26.4], [2.06, 10.29, 26.35], [2.06, 8.82, 28.29], [0.0, 7.48, 28.46], [4.12, 5.8, 30.46], [2.06, 10.24, 30.22], [2.06, 14.43, 8.3], [4.12, 13.33, 7.53], [0.0, 11.89, 9.76], [2.06, 16.2, 9.96], [2.07, 14.8, 12.0], [0.0, 13.42, 11.93], [0.0, 11.86, 14.03], [2.06, 16.19, 14.03], [2.06, 14.82, 16.1], [0.0, 13.46, 16.1], [0.0, 11.86, 18.16], [2.06, 16.19, 18.16], [2.06, 14.82, 20.23], [0.0, 13.46, 20.23], [0.0, 11.86, 22.29], [2.06, 16.19, 22.29], [2.06, 14.82, 24.36], [0.0, 13.46, 24.36], [4.13, 11.89, 26.43], [2.06, 16.22, 26.44], [2.06, 14.86, 28.51], [4.12, 13.51, 28.5], [4.12, 11.82, 30.47], [2.06, 16.04, 30.74], [2.06, 17.16, 56.46], [2.06, 2.17, 56.47], [4.12, 3.51, 55.84], [4.12, 15.82, 55.83], [2.06, 13.95, 54.53], [2.05, 5.37, 54.53], [4.12, 17.14, 53.45], [4.12, 2.19, 53.45], [4.12, 7.0, 53.54], [4.12, 12.31, 53.55], [2.06, 11.07, 52.5], [2.05, 8.25, 52.49], [2.06, 3.36, 52.36], [2.06, 15.96, 52.36], [4.12, 14.02, 51.21], [4.12, 5.3, 51.2], [2.06, 17.15, 50.03], [2.06, 2.16, 50.04], [2.05, 7.04, 50.06], [2.07, 12.27, 50.06], [0.0, 11.06, 48.94], [4.12, 8.26, 48.93], [4.12, 3.38, 48.91], [4.12, 15.94, 48.9], [2.06, 14.1, 47.76], [2.06, 5.21, 47.76], [4.12, 17.15, 46.59], [4.12, 2.16, 46.59], [4.12, 7.04, 46.61], [0.0, 12.27, 46.62], [2.07, 11.06, 45.49], [2.05, 8.26, 45.48], [2.06, 3.38, 45.46], [2.06, 15.94, 45.46], [4.13, 14.1, 44.31], [4.12, 5.21, 44.31], [2.06, 17.15, 43.14], [2.06, 2.16, 43.14], [2.05, 7.04, 43.16], [2.07, 12.27, 43.17], [0.0, 11.06, 42.04], [4.12, 8.26, 42.04], [4.12, 3.38, 42.01], [4.12, 15.94, 42.01], [2.06, 14.1, 40.87], [2.06, 5.21, 40.87], [4.12, 17.15, 39.69], [4.12, 2.16, 39.69], [4.12, 7.04, 39.72], [0.0, 12.27, 39.72], [2.07, 11.06, 38.59], [2.05, 8.26, 38.59], [2.06, 3.38, 38.57], [2.06, 15.94, 38.56], [4.12, 14.31, 37.32], [4.12, 5.05, 37.4], [2.06, 17.26, 36.17], [2.06, 2.27, 36.08], [2.06, 6.91, 36.32], [2.06, 12.35, 36.2], [4.12, 10.76, 35.96], [4.12, 8.03, 35.3], [4.12, 3.48, 35.02], [4.12, 16.09, 35.08], [2.06, 14.85, 33.59], [2.06, 4.97, 33.76], [4.12, 7.28, 32.78], [4.12, 12.83, 32.81], [2.06, 11.4, 33.53], [2.06, 8.8, 32.39]], "relaxed_positions_A": [[2.06, 2.57, 8.3], [4.12, 1.47, 7.53], [0.0, 0.03, 9.76], [2.06, 4.35, 9.96], [2.07, 2.94, 12.0], [0.0, 1.56, 11.93], [0.0, 0.0, 14.03], [2.06, 4.33, 14.03], [2.06, 2.96, 16.1], [0.0, 1.6, 16.1], [0.0, 0.0, 18.16], [2.06, 4.33, 18.16], [2.06, 2.96, 20.23], [0.0, 1.6, 20.23], [0.0, 0.0, 22.29], [2.06, 4.33, 22.29], [2.06, 2.96, 24.36], [0.0, 1.6, 24.36], [4.13, 0.05, 26.45], [2.06, 4.29, 26.45], [2.06, 3.06, 28.62], [4.13, 1.67, 28.56], [4.12, 17.49, 30.23], [2.06, 4.23, 30.78], [2.06, 8.5, 8.3], [4.12, 7.4, 7.53], [0.0, 5.96, 9.76], [2.06, 10.27, 9.96], [2.07, 8.87, 12.0], [0.0, 7.49, 11.93], [0.0, 5.93, 14.03], [2.06, 10.26, 14.03], [2.06, 8.89, 16.1], [0.0, 7.53, 16.1], [0.0, 5.93, 18.16], [2.06, 10.26, 18.16], [2.06, 8.89, 20.23], [0.0, 7.53, 20.23], [0.0, 5.93, 22.29], [2.06, 10.26, 22.29], [2.06, 8.89, 24.36], [0.0, 7.53, 24.36], [4.13, 5.89, 26.41], [2.06, 10.29, 26.35], [2.06, 8.82, 28.3], [-0.0, 7.48, 28.48], [4.12, 5.8, 30.51], [2.06, 10.25, 30.22], [2.06, 14.43, 8.3], [4.12, 13.33, 7.53], [0.0, 11.89, 9.76], [2.06, 16.2, 9.96], [2.07, 14.8, 12.0], [0.0, 13.42, 11.93], [0.0, 11.86, 14.03], [2.06, 16.19, 14.03], [2.06, 14.82, 16.1], [0.0, 13.46, 16.1], [0.0, 11.86, 18.16], [2.06, 16.19, 18.16], [2.06, 14.82, 20.23], [0.0, 13.46, 20.23], [0.0, 11.86, 22.29], [2.06, 16.19, 22.29], [2.06, 14.82, 24.36], [0.0, 13.46, 24.36], [4.13, 11.89, 26.44], [2.06, 16.22, 26.43], [2.06, 14.86, 28.51], [4.13, 13.5, 28.51], [4.12, 11.82, 30.51], [2.06, 16.04, 30.72], [2.06, 17.11, 56.47], [2.06, 2.12, 56.48], [4.12, 3.47, 55.84], [4.12, 15.78, 55.83], [2.06, 13.91, 54.54], [2.05, 5.32, 54.53], [4.12, 17.1, 53.45], [4.12, 2.14, 53.46], [4.12, 6.96, 53.54], [4.12, 12.27, 53.55], [2.06, 11.03, 52.5], [2.05, 8.21, 52.49], [2.06, 3.32, 52.37], [2.06, 15.92, 52.37], [4.12, 13.97, 51.21], [4.12, 5.25, 51.21], [2.06, 17.11, 50.04], [2.06, 2.12, 50.04], [2.05, 7.0, 50.06], [2.06, 12.23, 50.07], [0.0, 11.01, 48.94], [4.12, 8.21, 48.94], [4.12, 3.33, 48.91], [4.12, 15.89, 48.91], [2.06, 14.06, 47.77], [2.06, 5.17, 47.77], [4.12, 17.11, 46.59], [4.12, 2.12, 46.59], [4.12, 7.0, 46.62], [-0.0, 12.23, 46.62], [2.07, 11.01, 45.49], [2.05, 8.21, 45.49], [2.06, 3.33, 45.47], [2.06, 15.89, 45.46], [4.12, 14.06, 44.32], [4.12, 5.17, 44.32], [2.06, 17.11, 43.14], [2.06, 2.12, 43.15], [2.05, 7.0, 43.17], [2.06, 12.23, 43.17], [0.0, 11.01, 42.05], [4.12, 8.21, 42.04], [4.12, 3.33, 42.02], [4.12, 15.89, 42.02], [2.06, 14.06, 40.87], [2.06, 5.17, 40.87], [4.12, 17.11, 39.7], [4.12, 2.12, 39.7], [4.12, 7.0, 39.72], [-0.0, 12.23, 39.73], [2.07, 11.01, 38.6], [2.05, 8.21, 38.59], [2.06, 3.33, 38.57], [2.06, 15.89, 38.57], [4.12, 14.3, 37.31], [4.12, 4.99, 37.42], [2.06, 17.23, 36.21], [2.06, 2.25, 36.1], [2.06, 6.85, 36.33], [2.06, 12.32, 36.22], [4.13, 10.71, 35.91], [4.12, 7.95, 35.31], [4.12, 3.44, 35.01], [4.12, 16.09, 35.08], [2.06, 14.91, 33.57], [2.06, 4.95, 33.82], [4.12, 7.33, 32.76], [4.12, 12.85, 32.83], [2.06, 11.43, 33.58], [2.06, 8.86, 32.44]], "largest_force_eV_per_A": 0.016}, "notes_on_the_results": {"warnings": ["Alone, the slab of CaIn₂P₂ has states deep in its gap, as a face that isn't fully reconstructed does. Its bare levels, the dipole and the work may therefore be far from a real surface's, and so may the line-up where the crystals hardly bond.", "In r²SCAN's narrower gaps the two crystals' bands overlap, so charge that passes between them may make the offsets too small.", "The joined cell has rearranged, moving an atom of In in CaIn₂P₂ by 1.9 Å, and another search could end elsewhere."]}, "run_times": ["structure search with the learned potential PET-MAD and D3 (142 atoms): 425 s on 16 vCPUs (AMD EPYC).", "r²SCAN+rVV10 potentials and edges of a bulk crystal in our DFT code, 2 runs (4 to 10 atoms): 6 to 14 s each on 16 vCPUs (AMD EPYC, Intel Xeon).", "HSE06 band edges of a bulk crystal in our DFT code, 2 runs (4 to 10 atoms): 7 to 13 s each on 16 vCPUs (AMD EPYC, Intel Xeon).", "r²SCAN+rVV10 relaxation of a slab in our DFT code, 5 runs (70 to 142 atoms): 56 to 1,111 s each on 16 vCPUs (AMD EPYC, Intel Xeon).", "r²SCAN+rVV10 single point of a slab in our DFT code, 5 runs (70 to 142 atoms): 52 to 335 s each on 16 vCPUs (AMD EPYC, Intel Xeon)."]}